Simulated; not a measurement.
{"material": "amorphous Si₅₃Mg₃₀Sc₁₇ oxide", "family": "silicate, aluminate and oxynitride glasses", "design": {"Al": 0, "Mg": 30, "Sr": 0, "La": 0, "Y": 0, "Sc": 17, "Ta": 0, "Ti": 0, "nitrogen": 0}, "nominal_atomic_percent": {"Si": 20.27, "Mg": 11.47, "Sc": 6.5, "O": 61.76}, "method": "One small cell of this glass, which a learned potential quenched from the melt. r²SCAN in the DFT code relaxed the atoms without spin, in a cell whose volume the potential had set, and HSE06 was run on the result. A gap lies between a cell's highest filled and lowest empty levels at Γ, so tail and defect states count. The formation energy is from the elements' crystals and O₂ and N₂ molecules, with no correction. The quench is many orders of magnitude faster than any real melt's, and the glass has no hydrogen or pores, so a deposited film may be denser or lighter. This composition may crystallise or unmix when it is really melted.", "check_against_measurements": "None of these values has been checked against measurements.", "atoms_in_the_cell": {"Mg": 9, "O": 47, "Sc": 4, "Si": 16}, "shows_crystalline_order": false, "formation_energy_ev_per_atom": -3.027, "r2scan_gap_ev": 4.704, "hse06_gap_ev": 5.795, "relaxation": {"converged": true, "steps": 7, "energy_change_ev": -0.09, "largest_force_left_ev_per_angstrom": 0.061}, "structure_from_the_learned_potential": {"cubic_cell_side_angstrom": 9.959, "positions_angstrom": {"Mg": [[5.217, 1.035, 5.73], [4.217, 9.301, 8.049], [8.643, 3.279, 8.441], [6.181, 4.0, 7.304], [9.067, 0.296, 9.706], [2.191, 7.358, 4.284], [3.402, 9.809, 3.199], [8.844, 4.961, 6.107], [1.944, 8.61, 0.778]], "O": [[2.084, 9.371, 4.514], [5.892, 6.556, 3.479], [6.689, 2.685, 8.733], [0.745, 4.151, 8.664], [8.874, 5.588, 0.686], [7.608, 4.694, 4.424], [3.645, 8.272, 9.575], [6.172, 2.771, 5.774], [5.057, 7.869, 6.917], [6.652, 7.736, 9.069], [5.209, 5.261, 6.284], [2.842, 6.633, 6.105], [8.432, 6.918, 3.137], [1.379, 1.594, 6.112], [0.103, 6.951, 7.952], [9.559, 2.124, 9.724], [7.837, 4.985, 7.811], [0.633, 7.984, 2.188], [5.966, 0.335, 7.637], [2.05, 6.416, 0.253], [3.775, 5.901, 8.362], [3.647, 7.838, 2.946], [4.628, 6.225, 1.05], [1.072, 3.771, 1.364], [2.893, 3.674, 4.164], [3.805, 2.704, 1.723], [3.554, 0.336, 6.552], [9.008, 2.973, 6.535], [4.286, 1.394, 3.961], [7.699, 6.958, 5.626], [0.939, 4.857, 5.927], [4.581, 1.14, 9.615], [9.184, 0.78, 5.091], [8.43, 9.603, 2.952], [0.327, 3.102, 4.225], [8.675, 9.178, 7.83], [0.715, 9.19, 9.38], [2.767, 0.316, 1.44], [2.282, 2.21, 9.576], [7.439, 2.039, 3.622], [7.012, 0.323, 0.062], [5.865, 8.453, 1.658], [5.42, 3.727, 3.406], [8.397, 8.362, 0.83], [1.268, 8.984, 6.828], [6.727, 9.781, 5.056], [1.32, 5.667, 3.55]], "Sc": [[8.312, 6.407, 9.064], [6.987, 8.574, 6.755], [0.645, 5.666, 1.586], [1.628, 5.629, 7.649]], "Si": [[4.314, 6.445, 6.785], [9.023, 8.218, 2.376], [6.661, 3.301, 4.338], [7.881, 0.56, 4.179], [7.325, 6.336, 4.184], [2.086, 0.132, 5.951], [9.929, 2.146, 5.529], [6.83, 8.662, 0.401], [0.234, 8.599, 7.97], [3.337, 1.585, 0.649], [0.926, 3.068, 9.897], [6.081, 1.24, 8.974], [4.04, 2.871, 3.331], [4.983, 7.219, 2.319], [1.42, 4.313, 4.436], [3.602, 6.683, 9.813]]}}, "structure_relaxed_by_dft": {"cubic_cell_side_angstrom": 9.959, "positions_angstrom": {"Mg": [[5.21, 1.063, 5.743], [4.196, 9.302, 8.036], [8.659, 3.29, 8.441], [6.204, 4.005, 7.305], [9.067, 0.288, 9.709], [2.181, 7.346, 4.252], [3.392, 9.824, 3.221], [8.84, 4.92, 6.105], [1.945, 8.604, 0.813]], "O": [[2.088, 9.355, 4.542], [5.845, 6.562, 3.481], [6.693, 2.681, 8.73], [0.771, 4.147, 8.664], [8.925, 5.596, 0.637], [7.589, 4.702, 4.43], [3.633, 8.295, 9.57], [6.19, 2.778, 5.773], [5.036, 7.884, 6.882], [6.65, 7.735, 9.065], [5.218, 5.261, 6.316], [2.857, 6.599, 6.05], [8.392, 6.905, 3.119], [1.369, 1.58, 6.128], [0.16, 6.936, 7.981], [9.574, 2.113, 9.694], [7.857, 4.995, 7.812], [0.62, 7.986, 2.227], [5.951, 0.335, 7.652], [2.066, 6.455, 0.316], [3.724, 5.941, 8.342], [3.626, 7.856, 2.9], [4.644, 6.241, 1.019], [1.082, 3.733, 1.34], [2.9, 3.692, 4.184], [3.762, 2.73, 1.74], [3.565, 0.375, 6.558], [9.004, 2.955, 6.533], [4.274, 1.416, 3.974], [7.653, 6.982, 5.61], [0.917, 4.853, 5.917], [4.6, 1.158, 9.659], [9.191, 0.769, 5.085], [8.399, 9.582, 2.972], [0.337, 3.093, 4.235], [8.703, 9.123, 7.807], [0.7, 9.177, 9.423], [2.772, 0.319, 1.462], [2.287, 2.171, 9.555], [7.429, 2.04, 3.619], [7.029, 0.318, 0.048], [5.867, 8.466, 1.658], [5.413, 3.741, 3.402], [8.403, 8.353, 0.824], [1.355, 8.979, 6.908], [6.722, 9.807, 5.068], [1.292, 5.652, 3.537]], "Sc": [[8.339, 6.433, 9.057], [6.966, 8.581, 6.75], [0.671, 5.617, 1.56], [1.649, 5.595, 7.612]], "Si": [[4.307, 6.448, 6.76], [9.009, 8.207, 2.377], [6.652, 3.302, 4.327], [7.878, 0.569, 4.184], [7.286, 6.341, 4.175], [2.095, 0.132, 5.974], [9.934, 2.135, 5.529], [6.837, 8.661, 0.394], [0.267, 8.58, 7.994], [3.335, 1.594, 0.671], [0.946, 3.044, 9.867], [6.081, 1.244, 8.988], [4.033, 2.885, 3.336], [4.973, 7.23, 2.289], [1.417, 4.311, 4.434], [3.592, 6.706, 9.805]]}}, "run_times": ["a learned potential's quench at 7 K/ps in LAMMPS, 4 melts to a run, 4 runs (400 atoms): 4,055 to 4,276 s each on 4 vCPUs (AMD EPYC).", "a learned potential's quench of 6 small cells in LAMMPS (81 atoms): 351 s on 4 vCPUs (AMD EPYC).", "r²SCAN relaxation, 6 runs (76 to 81 atoms): 28 to 47 s each on 16 vCPUs (Intel Xeon).", "r²SCAN single point, 6 runs (76 to 81 atoms): 7 to 19 s each on 16 vCPUs (Intel Xeon).", "HSE06 single point, 6 runs (76 to 81 atoms): 15 to 30 s each on 16 vCPUs (Intel Xeon)."]}